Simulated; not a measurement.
{"material": "Fd-3m ZnGa₂O₄(110) on Cmc2₁ BaZnF₄(010)", "family": "junctions of semiconductors and insulators", "design": {"substrate": "BaZnF4", "film": "ZnGa2O4", "fit": 1}, "method": "One abrupt interface between two stoichiometric slabs in vacuum, at 0 K, with the film strained to the substrate. Indices are on the axes of each space group's standard setting. Each crystal was relaxed beforehand in r²SCAN+rVV10 in VASP. The learned potential PET-MAD ranked its faces and endings, and with D3 chose the arrangement, and but for magnetic metals and some other magnets set the film's thinning and inner displacements and each slab's far face, which DFT holds as they are. r²SCAN+rVV10 in our DFT code (PAW, 480 eV, dipole correction) relaxed up to 6 Å on each side of the interface, and the same atoms of each slab alone, for up to three pairs of endings. The values are those of the pair with the highest work of separation less the cost of its two cuts, which is the potential's less what the bare slabs gain in DFT. Band edges are those of the unstrained bulk crystals in HSE06, plus any spin–orbit shift from r²SCAN in VASP, lined up by the atoms' potentials in each slab's middle, and followed to the interface along any field there.", "check_against_measurements": {"summary": "The valence offsets were compared with published measurements on 103 pairs, whatever face was measured, and the conduction offsets on 40, many of them derived from measured gaps. They were 0.91 and 0.93 eV off (root mean square). Half of the valence offsets were within 0.38 eV, but 19 missed by over 1 eV, and the worst by 3.9 eV. Sorted afterwards, those with a face that is said to be made neutral by a partly filled plane, or with a warning of a field, did no better than predicting no change, and those with a gap of over 6 eV were about 1.2 eV off. The work and the dipole are unchecked. About a fifth of the library was added after this comparison: most of its magnets, ordered alloys and semimetals, every crystal of over 24 atoms, and those with Pr, Nd or a noble gas.", "properties": {"valence offset": {"bar": "missed, with a mean error in a change of 0.92 eV, against a bar of 0.35 and 1.76 for predicting no change", "least_change_taken_as_resolved": "0.95 eV"}, "conduction offset": {"bar": "missed, with a mean error in a change of 0.70 eV, against a bar of 0.35 and 1.42 for predicting no change", "least_change_taken_as_resolved": "0.95 eV"}}}, "known_limit": "Our DFT code often warns that a k-mesh, which is shifted off Γ, lacks the crystal's symmetry. For 107 bulk crystals with that warning, the HSE06 gaps were within 0.1 eV of VASP's. Its effect on the slabs is untested.", "warnings": ["Nothing tests how far the two crystals would react in time, or whether this interface could be grown. Other faces, endings or oxygen contents can give very different values."], "caution": "Some of these results are doubtful; see the notes after them.", "substrate": {"formula": "BaZnF4", "space_group": "Cmc2_1", "lattice_lengths_A": [4.213, 14.326, 5.765], "face": "(010)", "cells_in_the_ending": 1, "outer_planes_before_relaxing": "F, F at 0.4 Å, Ba at 0.8 Å, ZnF at 1.7 Å", "on_the_relaxed_bare_face": "each element's outermost atom lies at a depth of 0.0 Å for F, 0.9 Å for Ba and 1.4 Å for Zn", "hse06_gap_eV": 7.17, "r2scan_rvv10_gap_without_spin_orbit_coupling_eV": 5.39, "spin_orbit_coupling_included": true, "bare_ionisation_energy_eV": 9.12, "bare_electron_affinity_eV": 1.96}, "film": {"formula": "ZnGa2O4", "space_group": "Fd-3m", "lattice_lengths_A": [8.322, 8.322, 8.322], "face": "(110)", "cells_in_the_ending": 1, "outer_planes_before_relaxing": "GaO₂, Zn₂Ga₂O₄ at 1.6 Å, Ga₂O₄ at 3.1 Å (the cut goes through a plane of Ga₂O₄, and leaves it partly filled, with GaO₂)", "on_the_relaxed_bare_face": "each element's outermost atom lies at a depth of 0.0 Å for O, 0.4 Å for Ga and 1.4 Å for Zn", "note": "The lattice lengths are the unstrained crystal's, and the bare levels the strained film's.", "hse06_gap_eV": 4.42, "r2scan_rvv10_gap_without_spin_orbit_coupling_eV": 3.2, "spin_orbit_coupling_included": true, "bare_ionisation_energy_eV": 8.57, "bare_electron_affinity_eV": 4.15}, "fit": "1 cell of ZnGa₂O₄(110) on 2 of BaZnF₄(010), with [1-10] along [001], in 48.6 Å² and 170 atoms; the film is strained by +1.2% and −2.0% in the plane and +0.1% along its normal", "values": {"valence_offset_eV": 1.73, "conduction_offset_eV": -1.02, "work_of_separation_J_per_m2": 0.86, "shortest_distance_across_A": 2.12, "interface_dipole_eV": 1.18, "alignment": "straddling (type I), with the lower conduction edge in ZnGa₂O₄ and the higher valence edge in ZnGa₂O₄"}, "standard_errors": {}, "definitions": {"valence_offset_eV": "The film's valence edge less the substrate's.", "conduction_offset_eV": "The film's conduction edge less the substrate's.", "work_of_separation_J_per_m2": "The energy to part the interface into two relaxed slabs, with the film still strained.", "shortest_distance_across_A": "The shortest distance between an atom of the substrate and one of the film.", "interface_dipole_eV": "How far joining raises the film's levels against the substrate's, from where a common vacuum level puts them."}, "search": ["the learned potential PET-MAD, with D3's dispersion, relaxed 32 placings, and has a work of separation of 0.87 J/m² for this one", "BaZnF₄ ends, before relaxing and in one cell of its face, in F, F at 0.4 Å, Ba at 0.8 Å, ZnF at 1.7 Å", "ZnGa₂O₄ ends, before relaxing and in one cell of its face, in GaO₂, Zn₂Ga₂O₄ at 1.6 Å, Ga₂O₄ at 3.1 Å (the cut goes through a plane of Ga₂O₄, and leaves it partly filled, with GaO₂)"], "other_endings": [], "bonding": "shortest distance across 2.12 Å (Ga–F, the film's atom first); contacts within 1.17 times their covalent radii and 0.7 Å of both atoms' shortest: O–Ba 4.1 per nm² at 2.47–2.70 Å", "structure": {"cell_A": [[0.0, 5.765, 0.0], [-8.426, 0.0, 0.0], [0.0, 0.0, 56.0]], "symbols": "F F Ba Zn F F F F Zn Ba F F F F Ba Zn F F F F Zn Ba F F F F Ba Zn F F F F Zn Ba F F F F Ba Zn F F F F Zn Ba F F F F Ba Zn F F F F Zn Ba F F F F Ba Zn F F F F Zn Ba F F O Ga O Zn Zn Ga Ga O O O O O O Ga Ga O O Zn Zn Ga Ga O O O O O O Ga Ga O O Zn Zn Ga Ga O O O O O O Ga Ga O O Zn Zn Ga Ga O O O O O O Ga Ga O O Zn Zn Ga Ga O O O O O O Ga Ga O O Zn Zn Ga Ga O O O O O O Ga Ga O O Zn Zn Ga Ga O O O O O Ga O", "substrate_atoms": 72, "positions_from_the_learned_potential_A": [[-2.11, 4.34, 6.87], [-2.11, 1.53, 7.3], [-0.0, 2.94, 7.81], [-2.11, 5.64, 8.31], [-8.42, 5.59, 8.56], [-2.11, 3.82, 9.4], [-2.11, 0.86, 10.06], [-8.42, 2.65, 10.8], [-2.11, 2.68, 10.99], [-0.0, 5.75, 11.77], [-2.11, 4.24, 12.16], [-2.11, 1.48, 12.57], [-4.21, 4.36, 14.0], [-0.0, 1.35, 14.4], [-2.11, 2.87, 14.79], [-0.0, 5.56, 15.58], [-2.11, 5.52, 15.75], [-0.0, 3.7, 16.46], [-4.21, 0.81, 17.26], [-2.11, 2.64, 17.97], [-4.21, 2.67, 18.14], [-2.11, 5.75, 18.94], [-0.0, 4.24, 19.33], [-0.0, 1.48, 19.73], [-2.11, 4.36, 21.16], [-2.11, 1.35, 21.56], [-0.0, 2.86, 21.96], [-2.1, 5.57, 22.73], [-0.0, 5.54, 22.85], [-2.08, 3.84, 23.81], [-2.1, 0.95, 24.36], [-4.14, 2.69, 25.2], [-2.11, 2.68, 25.49], [-4.29, 5.69, 25.83], [-2.18, 4.29, 26.7], [-2.18, 1.27, 26.97], [-6.32, 4.34, 6.87], [-6.32, 1.53, 7.3], [-4.22, 2.94, 7.81], [-6.32, 5.64, 8.31], [-4.21, 5.59, 8.56], [-6.32, 3.82, 9.4], [-6.32, 0.86, 10.06], [-4.21, 2.65, 10.8], [-6.32, 2.68, 10.99], [-4.21, 5.75, 11.77], [-6.32, 4.24, 12.16], [-6.32, 1.48, 12.57], [-8.43, 4.36, 14.0], [-4.21, 1.35, 14.4], [-6.32, 2.87, 14.79], [-4.21, 5.56, 15.58], [-6.32, 5.52, 15.75], [-4.21, 3.7, 16.46], [-8.43, 0.81, 17.26], [-6.32, 2.64, 17.97], [-8.43, 2.67, 18.14], [-6.32, 5.75, 18.94], [-4.21, 4.24, 19.33], [-4.21, 1.48, 19.73], [-6.32, 4.36, 21.16], [-6.32, 1.35, 21.56], [-4.21, 2.86, 21.98], [-6.33, 5.55, 22.7], [-4.21, 5.52, 22.91], [-6.35, 3.81, 23.76], [-6.32, 1.02, 24.23], [-0.07, 2.69, 25.29], [-6.33, 2.68, 25.46], [-8.33, 5.65, 25.83], [-6.27, 4.27, 26.49], [-6.28, 1.31, 26.77], [-0.29, 5.54, 49.13], [-1.98, 5.53, 48.72], [-3.88, 5.53, 48.78], [-7.37, 5.53, 47.77], [-1.17, 2.65, 47.15], [-4.27, 4.21, 47.37], [-4.27, 1.09, 47.36], [-2.25, 1.14, 47.39], [-6.11, 1.24, 47.45], [-2.25, 4.15, 47.39], [-6.11, 4.05, 47.45], [-4.01, 5.53, 45.98], [-4.24, 2.65, 46.23], [-6.31, 2.65, 46.17], [-2.04, 5.53, 45.91], [-0.08, 5.53, 45.89], [-8.24, 2.65, 45.88], [-3.16, 2.65, 44.54], [-5.27, 5.53, 44.47], [-8.33, 1.19, 44.53], [-8.32, 4.11, 44.53], [-6.37, 3.94, 44.55], [-1.93, 4.18, 44.51], [-6.37, 1.35, 44.54], [-1.93, 1.12, 44.51], [-8.25, 2.65, 43.19], [-0.05, 5.53, 43.19], [-2.05, 5.53, 43.07], [-6.26, 2.65, 43.06], [-4.26, 2.65, 42.94], [-4.04, 5.53, 42.94], [-7.33, 5.53, 41.59], [-0.97, 2.65, 41.59], [-4.15, 4.09, 41.59], [-4.15, 1.21, 41.59], [-2.15, 1.09, 41.59], [-6.15, 1.32, 41.59], [-2.16, 4.21, 41.59], [-6.15, 3.97, 41.59], [-4.04, 5.53, 40.24], [-4.26, 2.65, 40.24], [-6.26, 2.65, 40.12], [-2.04, 5.53, 40.12], [-0.05, 5.53, 40.0], [-8.25, 2.65, 40.0], [-3.12, 2.65, 38.65], [-5.19, 5.53, 38.65], [-8.36, 1.21, 38.65], [-8.36, 4.09, 38.65], [-6.36, 3.97, 38.65], [-1.94, 4.21, 38.65], [-6.37, 1.33, 38.65], [-1.93, 1.09, 38.65], [-8.25, 2.65, 37.3], [-0.05, 5.53, 37.3], [-2.05, 5.53, 37.18], [-6.26, 2.65, 37.17], [-4.26, 2.65, 37.05], [-4.04, 5.53, 37.05], [-7.33, 5.53, 35.7], [-0.97, 2.65, 35.7], [-4.15, 4.09, 35.7], [-4.15, 1.21, 35.7], [-2.15, 1.09, 35.7], [-6.15, 1.32, 35.7], [-2.16, 4.21, 35.7], [-6.15, 3.97, 35.7], [-4.04, 5.53, 34.35], [-4.26, 2.65, 34.35], [-6.26, 2.65, 34.23], [-2.04, 5.53, 34.23], [-0.05, 5.53, 34.11], [-8.25, 2.65, 34.11], [-3.14, 2.65, 32.76], [-5.26, 5.53, 32.81], [-8.33, 1.19, 32.77], [-8.33, 4.1, 32.77], [-6.37, 3.95, 32.76], [-1.92, 4.18, 32.78], [-6.37, 1.35, 32.76], [-1.92, 1.11, 32.78], [-8.26, 2.65, 31.41], [-0.07, 5.53, 31.41], [-2.03, 5.53, 31.35], [-6.31, 2.65, 31.15], [-4.2, 2.65, 31.07], [-3.99, 5.53, 31.32], [-7.32, 5.53, 29.64], [-1.2, 2.66, 30.13], [-4.26, 4.21, 29.94], [-4.26, 1.09, 29.95], [-2.24, 1.12, 29.88], [-6.09, 1.24, 29.92], [-2.25, 4.18, 29.84], [-6.09, 4.04, 29.89], [-3.95, 5.54, 28.53], [-2.0, 5.56, 28.46], [-0.22, 5.5, 28.28]], "relaxed_positions_A": [[-2.11, 4.34, 6.87], [-2.11, 1.53, 7.3], [-0.0, 2.94, 7.81], [-2.11, 5.64, 8.31], [-8.42, 5.59, 8.56], [-2.11, 3.82, 9.4], [-2.11, 0.86, 10.06], [-8.42, 2.65, 10.8], [-2.11, 2.68, 10.99], [0.0, 5.75, 11.77], [-2.11, 4.24, 12.16], [-2.11, 1.48, 12.57], [-4.21, 4.36, 14.0], [0.0, 1.35, 14.4], [-2.11, 2.87, 14.79], [0.0, 5.56, 15.58], [-2.11, 5.52, 15.75], [0.0, 3.7, 16.46], [-4.21, 0.81, 17.26], [-2.11, 2.64, 17.97], [-4.21, 2.67, 18.14], [-2.11, 5.75, 18.94], [0.0, 4.24, 19.33], [0.0, 1.48, 19.73], [-2.11, 4.36, 21.16], [-2.11, 1.35, 21.56], [-0.0, 2.85, 21.99], [-2.1, 5.56, 22.74], [-0.01, 5.54, 22.83], [-2.08, 3.83, 23.79], [-2.1, 0.95, 24.35], [-4.16, 2.69, 25.19], [-2.11, 2.68, 25.48], [-4.3, 5.69, 25.83], [-2.18, 4.29, 26.67], [-2.18, 1.28, 26.95], [-6.32, 4.34, 6.87], [-6.32, 1.53, 7.3], [-4.22, 2.94, 7.81], [-6.32, 5.64, 8.31], [-4.21, 5.59, 8.56], [-6.32, 3.82, 9.4], [-6.32, 0.86, 10.06], [-4.21, 2.65, 10.8], [-6.32, 2.68, 10.99], [-4.21, 5.75, 11.77], [-6.32, 4.24, 12.16], [-6.32, 1.48, 12.57], [-8.43, 4.36, 14.0], [-4.21, 1.35, 14.4], [-6.32, 2.87, 14.79], [-4.21, 5.56, 15.58], [-6.32, 5.52, 15.75], [-4.21, 3.7, 16.46], [-8.43, 0.81, 17.26], [-6.32, 2.64, 17.97], [-8.43, 2.67, 18.14], [-6.32, 5.75, 18.94], [-4.21, 4.24, 19.33], [-4.21, 1.48, 19.73], [-6.32, 4.36, 21.16], [-6.32, 1.35, 21.56], [-4.21, 2.85, 22.0], [-6.33, 5.55, 22.7], [-4.21, 5.52, 22.88], [-6.35, 3.8, 23.74], [-6.32, 1.01, 24.23], [-0.06, 2.69, 25.26], [-6.33, 2.68, 25.44], [-8.34, 5.65, 25.82], [-6.29, 4.27, 26.47], [-6.28, 1.31, 26.76], [-0.28, 5.54, 49.12], [-1.98, 5.53, 48.71], [-3.88, 5.53, 48.77], [-7.36, 5.53, 47.76], [-1.16, 2.65, 47.14], [-4.27, 4.21, 47.36], [-4.27, 1.09, 47.35], [-2.25, 1.14, 47.38], [-6.1, 1.24, 47.44], [-2.24, 4.15, 47.38], [-6.1, 4.05, 47.44], [-4.0, 5.53, 45.97], [-4.24, 2.65, 46.22], [-6.3, 2.65, 46.16], [-2.03, 5.53, 45.9], [-0.08, 5.53, 45.88], [-8.23, 2.65, 45.87], [-3.15, 2.65, 44.53], [-5.26, 5.53, 44.46], [-8.32, 1.19, 44.52], [-8.32, 4.11, 44.52], [-6.36, 3.94, 44.53], [-1.92, 4.18, 44.5], [-6.36, 1.35, 44.53], [-1.92, 1.12, 44.5], [-8.24, 2.65, 43.18], [-0.04, 5.53, 43.18], [-2.04, 5.53, 43.06], [-6.25, 2.65, 43.05], [-4.26, 2.65, 42.93], [-4.03, 5.53, 42.93], [-7.32, 5.53, 41.58], [-0.97, 2.65, 41.58], [-4.14, 4.09, 41.58], [-4.14, 1.21, 41.58], [-2.14, 1.09, 41.58], [-6.14, 1.33, 41.58], [-2.15, 4.21, 41.58], [-6.14, 3.97, 41.58], [-4.03, 5.53, 40.23], [-4.25, 2.65, 40.23], [-6.25, 2.65, 40.11], [-2.04, 5.53, 40.11], [-0.04, 5.53, 39.99], [-8.24, 2.65, 39.99], [-3.11, 2.65, 38.64], [-5.18, 5.53, 38.64], [-8.36, 1.21, 38.64], [-8.36, 4.09, 38.64], [-6.36, 3.97, 38.64], [-1.93, 4.21, 38.64], [-6.36, 1.33, 38.64], [-1.93, 1.09, 38.64], [-8.24, 2.65, 37.29], [-0.04, 5.53, 37.29], [-2.04, 5.53, 37.17], [-6.25, 2.65, 37.16], [-4.26, 2.65, 37.04], [-4.03, 5.53, 37.04], [-7.32, 5.53, 35.69], [-0.97, 2.65, 35.69], [-4.14, 4.09, 35.69], [-4.14, 1.21, 35.69], [-2.14, 1.09, 35.69], [-6.14, 1.33, 35.69], [-2.15, 4.21, 35.69], [-6.14, 3.97, 35.69], [-4.03, 5.53, 34.34], [-4.25, 2.65, 34.34], [-6.25, 2.65, 34.22], [-2.04, 5.53, 34.22], [-0.04, 5.53, 34.1], [-8.24, 2.65, 34.1], [-3.13, 2.65, 32.75], [-5.25, 5.53, 32.8], [-8.33, 1.2, 32.76], [-8.33, 4.1, 32.76], [-6.37, 3.95, 32.75], [-1.92, 4.19, 32.76], [-6.37, 1.35, 32.75], [-1.92, 1.11, 32.77], [-8.25, 2.65, 31.4], [-0.06, 5.53, 31.4], [-2.02, 5.53, 31.34], [-6.3, 2.65, 31.14], [-4.21, 2.65, 31.07], [-3.99, 5.53, 31.29], [-7.32, 5.53, 29.63], [-1.19, 2.66, 30.12], [-4.26, 4.21, 29.92], [-4.26, 1.1, 29.93], [-2.23, 1.12, 29.87], [-6.09, 1.25, 29.9], [-2.24, 4.19, 29.83], [-6.09, 4.04, 29.87], [-3.95, 5.55, 28.5], [-2.0, 5.57, 28.46], [-0.22, 5.51, 28.27]], "largest_force_eV_per_A": 0.069}, "notes_on_the_results": {"warnings": ["ZnGa₂O₄'s bare levels, and so the dipole, are those of its partly filled plane, and may be far from a real surface's. So may the line-up, where the crystals hardly bond."]}, "run_times": ["structure search with the learned potential PET-MAD and D3 (170 atoms): 465 s on 16 vCPUs (AMD EPYC).", "r²SCAN+rVV10 potentials and edges of a bulk crystal in our DFT code, 2 runs (12 to 14 atoms): 4 to 6 s each on 16 vCPUs (AMD EPYC).", "HSE06 band edges of a bulk crystal in our DFT code, 2 runs (12 to 14 atoms): 18 to 31 s each on 16 vCPUs (Intel Xeon).", "r²SCAN+rVV10 relaxation of a slab in our DFT code, 3 runs (72 to 170 atoms): 41 to 283 s each on 16 vCPUs (AMD EPYC, Intel Xeon).", "r²SCAN+rVV10 single point of a slab in our DFT code, 3 runs (72 to 170 atoms): 110 to 242 s each on 16 vCPUs (Intel Xeon)."]}